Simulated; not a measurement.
{"property": "cleavage with guests", "host": "TiN", "host_structure": "rock-salt", "plane": "(1 0 0)", "guest": "C between sites", "coverage": "2.79 per nm², which is 1 in 4 of the plane's own cells", "series": ["The cleavage of rock-salt TiN on (1 0 0), with guests between sites, 1 in 4 cells", "The cleavage of rock-salt TiN on (1 0 0), with C between sites"], "definition": "The guests lie in an ordered sheet at the cut. The work of separation is the energy to part the crystal at a cut, per unit area, and so is the sum of the two new faces' energies. The rigid one moves the two sides apart with no atom relaxed, and the traction is its slope with the opening. The relaxed work's change for each guest is the guest's energy on the new face less that in the crystal, which is the segregation energy in Rice and Wang's theory of embrittlement. A negative one weakens the crystal. The number of guests is fixed, as in a fast fracture, and every cell is neutral. The relaxed work takes them from their lowest form in the crystal to their lowest on a face, and the rigid one parts the crystal as it has relaxed around them. The rigid values are those of one cut. The cut one layer further along, or one that leaves the guests on the other half, can be weaker. Other defects of the same atoms in the crystal, such as a guest on a host atom's site, with that atom pushed out, weren't searched, and may be lower. The z axis is the plane's normal, so a slab's upper face is (1 0 0).", "method": "r²SCAN in VASP 6.6.1 (a patched build), on 48 sites that are 12.7 Å thick, in a cell of 5.98 × 5.98 Å, with about 12.5 Å of vacuum once they're apart. The learned potential PET-MAD ranked the plane's cuts, of which r²SCAN's lowest was taken, and searched the clean faces for a reconstruction in this cell. It then relaxed the guest from a grid over the faces and from just under them, and from the crystal's empty spheres near the cut, in 131 relaxations. r²SCAN relaxed the lowest forms, and every value and structure here is DFT's. In the crystal the plane's lattice and the cell's lean were held, and its height relaxed on the coarser mesh, so the traction at no opening isn't quite zero. Moments were tried with the guest in the crystal and on a face. In the guest's relaxations, the host's own atoms were given moments only on a face whose clean form has some. Proposed forms in which a layer peels off were left out, since in a metastable crystal they begin another phase. So were clean faces on which the search's heat or hard shakes had put an atom on another element's site, or sunk one metal below another, which takes diffusion. The slab's middle, with 16 of its atoms, was held as in the crystal. The rest was relaxed on 16 k-points, and the energy is on 49 k-points, with Methfessel–Paxton smearing of 0.2 eV and, where its faces differ, a dipole correction. A relaxation had that only if the slab has a gap and its two vacuum levels differ by over 1 eV. The closed cell has the same points in the plane, and its cut was opened by lengthening its third vector, with fewer points along that as it opens, which can move the curve's tail by up to 3% of the work. All values are from plane waves to 600 eV and the PAW datasets Ti_sv_GW, N_GW_new and C_GW_new. Stresses were corrected for the basis's Pulay stress. Moments, parallel on each face, were tried on any d elements among the atoms that lose bonds, and then also on any C or N that loses about three or more. A magnetic state is given if it's over 4 meV lower, so where moments are just setting in, a traction can be too high by a few per cent of the peak. PBEsol, RPBE and r²SCAN+rVV10 repeated the key energies, and the traction at r²SCAN's peak, as single points on its structures, strained to their own lattices, but for r²SCAN+rVV10, which is on r²SCAN's. The other functionals had the starting moments of r²SCAN's magnetic states, and tried no others. Bader's charges are from critic2. Neighbours are listed out to 2.58 Å, or to 1.22 times the nearest one's distance if that is more, and gaps are those on the k-mesh. There is no spin–orbit coupling, zero-point motion or temperature.", "known_errors": "Values of this sort haven't been checked against measurements. In a few tests, a finer k-mesh, a thicker slab or single points in a second code, our DFT code, moved a guest's change in the relaxed work by about 0.01 eV, or under 1% of its cell's work. A harder search of 9 random cases moved none by over 0.01 eV. Those forms are included, but a face, or a guest on a site, may have a lower one too. The changes in the rigid work and the traction depend far more on the guest's form, and on how it lies to the cut: with N in AlN, two equally low forms give the first as 0.0 and −1.0 eV. ", "doubts": ["Some of these results are doubtful; see the notes after them."], "change_in_the_relaxed_work_eV_per_guest": {"r2SCAN": -3.81, "PBEsol": -3.76, "RPBE": -3.64, "r2SCAN+rVV10": -3.86}, "agreement_on_that_change": "The methods agree on the sign. They span 0.22 eV, or 6% of their mean size.", "change_in_the_relaxed_work_percent": {"r2SCAN": -57.6, "PBEsol": -57.3, "RPBE": -78.2, "r2SCAN+rVV10": -48.2}, "relaxed_work_of_separation_J_per_m2": {"with_guests": {"r2SCAN": 1.255, "PBEsol": 1.272, "RPBE": 0.446, "r2SCAN+rVV10": 1.852}, "clean": {"r2SCAN": 2.96, "PBEsol": 2.98, "RPBE": 2.04, "r2SCAN+rVV10": 3.58}}, "peak_traction_GPa": {"clean": {"r2SCAN": 32.0, "PBEsol": 33.5, "RPBE": 26.9, "r2SCAN+rVV10": 34.0}}, "cut": {"bonds_broken_in_the_cell": "8 Ti–N of 2.12 Å", "outermost_atoms": "4 Ti + 4 N on both faces", "gap_between_its_atomic_planes_ang": 2.12}, "perfect_crystal_r2SCAN": {"space_group": "Fm-3m (225)", "conventional_cell_to_which_the_indices_refer": {"a_ang": 4.231}, "atoms": [{"element": "Ti", "neighbours_ang": "6 N at 2.116", "bader_charge_e": 1.83}, {"element": "N", "neighbours_ang": "6 Ti at 2.116", "bader_charge_e": -1.83}]}, "guest_in_the_crystal_r2SCAN": {"distance_from_the_cut's_middle_ang": 0.55, "neighbours_ang": "1 N at 1.266, 1 Ti at 1.847, 4 Ti at 2.187", "bader_charge_e": -0.4, "expansion_along_the_normal_on_the_coarser_mesh_ang": 0.38, "that_on_the_finer_mesh_estimated_from_its_remaining_stress_ang": 0.34, "starts_on_the_coarser_mesh": [{"start": "one of the search's", "ended": "as the one given"}, {"start": "a shake of the best", "energy_eV": 0.0}], "structure": {"cell_ang": [[5.984, 0.0, 0.0], [0.0, 5.984, 0.0], [0.0, 0.0, 13.073]], "atoms_ang": ["Ti 2.961 2.998 1.367", "N -1.501 1.476 1.197", "Ti 4.468 4.505 3.339", "N -0.031 2.998 3.317", "Ti 5.953 5.990 5.464", "N 1.461 4.498 5.459", "Ti 7.439 7.475 7.582", "N 2.961 5.990 7.596", "Ti 8.946 8.982 9.486", "N 4.478 7.465 9.733", "Ti 10.438 10.474 12.020", "N 5.953 8.982 12.000", "Ti 2.961 5.990 1.178", "N -1.501 4.519 1.197", "Ti 4.468 7.475 3.339", "N -0.031 5.990 3.319", "Ti 5.953 8.982 5.442", "N 1.461 7.481 5.459", "Ti 7.439 10.489 7.582", "N 2.961 8.982 7.499", "Ti 8.946 11.974 9.775", "N 4.478 10.499 9.733", "Ti 10.438 13.474 12.020", "N 5.953 11.974 12.037", "Ti 5.953 2.998 1.178", "N 1.440 1.476 1.197", "Ti 7.439 4.505 3.339", "N 2.961 2.998 3.398", "Ti 8.946 5.990 5.442", "N 4.462 4.498 5.459", "Ti 10.452 7.475 7.582", "N 5.953 5.990 7.609", "Ti 11.938 8.982 9.775", "N 7.429 7.465 9.733", "Ti 13.437 10.474 12.020", "N 8.946 8.982 11.327", "Ti 5.953 5.990 1.179", "N 1.440 4.519 1.197", "Ti 7.439 7.475 3.339", "N 2.961 5.990 3.317", "Ti 8.946 8.982 5.470", "N 4.462 7.481 5.459", "Ti 10.452 10.489 7.582", "N 5.953 8.982 7.596", "Ti 11.938 11.974 9.726", "N 7.429 10.499 9.733", "Ti 13.437 13.474 12.020", "N 8.946 11.974 12.000", "C 2.961 2.998 12.593"]}}, "guest_on_a_face_r2SCAN": {"face": "upper", "height_over_the_host's_outermost_atom_ang": -0.97, "neighbours_ang": "1 N at 1.343, 2 Ti at 2.135, 2 Ti at 2.192, 1 Ti at 2.344", "bader_charge_e": -0.7, "work_function_eV": {"upper_face": 4.1, "lower_face": 2.75}, "starts_on_the_coarser_mesh": [{"start": "one of the search's", "energy_eV": 0.61, "face": "upper", "height_over_the_host's_outermost_atom_ang": 1.06, "neighbours_ang": "1 N at 1.325, 3 Ti at 2.444, 1 Ti at 2.455"}, {"start": "one of the search's", "ended": "as the one given"}, {"start": "a shake of the best", "energy_eV": 0.0}], "structure": {"cell_ang": [[5.984, 0.0, 0.0], [0.0, 5.984, 0.0], [0.0, 0.0, 23.1]], "atoms_ang": ["Ti 2.993 2.998 6.374", "N -1.496 1.499 6.207", "Ti 4.491 4.492 8.378", "N 0.000 2.993 8.359", "Ti 5.985 5.984 10.481", "N 1.496 4.488 10.481", "Ti 7.481 7.480 12.597", "N 2.993 5.984 12.597", "Ti 8.977 8.950 14.720", "N 4.496 7.478 14.731", "Ti 10.494 10.520 16.678", "N 5.985 8.994 16.853", "Ti 2.993 5.987 6.369", "N -1.496 4.489 6.204", "Ti 4.491 7.478 8.380", "N 0.000 5.984 8.361", "Ti 5.985 8.976 10.481", "N 1.496 7.480 10.481", "Ti 7.481 10.472 12.597", "N 2.993 8.976 12.597", "Ti 8.977 12.003 14.692", "N 4.486 10.469 14.711", "Ti 10.473 13.468 16.816", "N 5.985 11.998 16.883", "Ti 5.985 2.992 6.367", "N 1.497 1.499 6.207", "Ti 7.478 4.492 8.378", "N 2.993 2.993 8.361", "Ti 8.977 5.984 10.481", "N 4.489 4.488 10.481", "Ti 10.473 7.480 12.597", "N 5.985 5.984 12.597", "Ti 11.969 8.944 14.678", "N 7.473 7.478 14.731", "Ti 13.444 10.520 16.678", "N 8.977 8.135 18.029", "Ti 5.985 5.982 6.373", "N 1.497 4.489 6.204", "Ti 7.478 7.478 8.380", "N 2.993 5.985 8.356", "Ti 8.977 8.976 10.481", "N 4.489 7.480 10.481", "Ti 10.473 10.472 12.597", "N 5.985 8.976 12.597", "Ti 11.969 11.971 14.687", "N 7.483 10.469 14.711", "Ti 13.464 13.468 16.816", "N 8.977 11.901 16.746", "C 8.977 9.066 17.061"]}}, "clean_slab_r2SCAN": {"work_function_eV": 2.76, "largest_move_from_the_crystal's_sites_ang": 0.13}, "rigid_opening_clean_r2SCAN": {"columns": ["opening_ang", "energy_J_per_m2", "traction_GPa"], "rows": ["0 | 0.0 | -0.44", "0.25 | 0.461 | 29.4", "0.38 | 0.867 | 32.0", "0.45 | 1.091 | 31.7", "0.65 | 1.693 | 27.5", "0.9 | 2.293 | 19.7", "1.4 | 2.967 | 8.1", "2.2 | 3.341 | 2.48", "apart | 3.642 | –"]}, "notes_on_the_results": {"doubts": ["On the face the guest has taken the site of one of the host's N atoms, and pushed that out, so the change in the relaxed work includes that exchange."]}, "run_times": ["r²SCAN relaxation of the crystal, in VASP (2 atoms): 165 s on 16 vCPUs (AMD EPYC).", "a search of cuts and their faces on the learned potential PET-MAD (12 atoms): 107 s on 16 vCPUs (AMD EPYC).", "r²SCAN relaxation of a slab, in VASP (12 atoms): 545 s on 16 vCPUs (AMD EPYC).", "r²SCAN trial of moments, in VASP (12 atoms): 229 s on 16 vCPUs (AMD EPYC).", "r²SCAN relaxation of a slab, from a shake, in VASP (12 atoms): 554 s on 16 vCPUs (AMD EPYC).", "a search of faces in a wider cell on the learned potential PET-MAD (48 atoms): 321 s on 16 vCPUs (Intel Xeon).", "r²SCAN relaxation of a slab, in VASP, 3 runs (48 to 49 atoms): 872 to 7,524 s each on 32 vCPUs (Intel Xeon).", "r²SCAN trial of moments, in VASP, 3 runs (48 to 49 atoms): 1,909 to 3,470 s each on 32 vCPUs (AMD EPYC, Intel Xeon).", "r²SCAN relaxation of a slab, from a shake, in VASP, 2 runs (48 to 49 atoms): 5,704 to 5,916 s each on 32 vCPUs (AMD EPYC).", "a search of a guest's sites on the learned potential PET-MAD (48 atoms): 85 s on 16 vCPUs (AMD EPYC).", "r²SCAN single point of the closed cell, in VASP, 3 runs (48 to 49 atoms): 550 to 1,407 s each on 32 vCPUs (AMD EPYC, Intel Xeon).", "r²SCAN single point of a slab, in VASP, 5 runs (48 to 49 atoms): 1,246 to 6,575 s each on 32 vCPUs (AMD EPYC, Intel Xeon).", "r²SCAN single point of a partly opened cut, in VASP, 14 runs (48 to 49 atoms): 857 to 1,829 s each on 32 vCPUs (AMD EPYC, Intel Xeon).", "PBEsol relaxation of the crystal, in VASP (2 atoms): 27 s on 16 vCPUs (AMD EPYC).", "PBEsol single point of the closed cell, in VASP, 2 runs (48 to 49 atoms): 704 to 868 s each on 32 vCPUs (AMD EPYC).", "PBEsol single point of a slab, in VASP, 4 runs (48 to 49 atoms): 696 to 3,610 s each on 32 vCPUs (AMD EPYC, Intel Xeon).", "PBEsol single point of a partly opened cut, in VASP, 2 runs (48 to 49 atoms): 617 to 1,138 s each on 32 vCPUs (AMD EPYC, Intel Xeon).", "RPBE relaxation of the crystal, in VASP (2 atoms): 20 s on 16 vCPUs (AMD EPYC).", "RPBE single point of the closed cell, in VASP, 2 runs (48 to 49 atoms): 833 to 900 s each on 32 vCPUs (AMD EPYC).", "RPBE single point of a slab, in VASP, 4 runs (48 to 49 atoms): 942 to 1,829 s each on 32 vCPUs (AMD EPYC, Intel Xeon).", "RPBE single point of a partly opened cut, in VASP, 2 runs (48 to 49 atoms): 990 to 1,249 s each on 32 vCPUs (AMD EPYC).", "r²SCAN+rVV10 single point of the closed cell, in VASP, 2 runs (48 to 49 atoms): 923 to 935 s each on 32 vCPUs (AMD EPYC).", "r²SCAN+rVV10 single point of a slab, in VASP, 4 runs (48 to 49 atoms): 1,050 to 5,107 s each on 32 vCPUs (AMD EPYC, Intel Xeon).", "r²SCAN+rVV10 single point of a partly opened cut, in VASP, 2 runs (48 to 49 atoms): 1,296 to 1,867 s each on 32 vCPUs (AMD EPYC).", "a search of a guest's sites under the faces on the learned potential PET-MAD (48 atoms): 49 s on 16 vCPUs (AMD EPYC).", "a search of a guest's sites in the crystal on the learned potential PET-MAD (48 atoms): 136 s on 16 vCPUs (Intel Xeon).", "r²SCAN relaxation of the crystal with its guest, in VASP (49 atoms): 2,714 s on 32 vCPUs (Intel Xeon).", "r²SCAN relaxation of the crystal with its guest, from a shake, in VASP (49 atoms): 4,332 s on 32 vCPUs (Intel Xeon)."]}